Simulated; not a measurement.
{"material": "amorphous Si₈₁Ta₁₉ oxynitride with 28% N", "family": "silicate, aluminate and oxynitride glasses", "design": {"Al": 0, "Mg": 0, "Sr": 0, "La": 0, "Y": 0, "Sc": 0, "Ta": 19, "Ti": 0, "nitrogen": 28}, "nominal_atomic_percent": {"Si": 28.54, "Ta": 6.7, "O": 46.63, "N": 18.13}, "method": "One small cell of this glass, which a learned potential quenched from the melt. r²SCAN in the DFT code relaxed the atoms without spin, in a cell whose volume the potential had set, and HSE06 was run on the result. A gap lies between a cell's highest filled and lowest empty levels at Γ, so tail and defect states count. The formation energy is from the elements' crystals and O₂ and N₂ molecules, with no correction. The quench is many orders of magnitude faster than any real melt's, and the glass has no hydrogen or pores, so a deposited film may be denser or lighter. This composition may crystallise, unmix or lose nitrogen when it is really melted.", "check_against_measurements": "None of these values has been checked against measurements.", "atoms_in_the_cell": {"N": 14, "O": 36, "Si": 21, "Ta": 6}, "shows_crystalline_order": false, "formation_energy_ev_per_atom": -2.278, "r2scan_gap_ev": 2.639, "hse06_gap_ev": 3.562, "relaxation": {"converged": true, "steps": 11, "energy_change_ev": -0.274, "largest_force_left_ev_per_angstrom": 0.055}, "structure_from_the_learned_potential": {"cubic_cell_side_angstrom": 10.253, "positions_angstrom": {"N": [[6.808, 2.744, 8.59], [8.475, 3.685, 7.035], [6.843, 0.339, 3.266], [4.391, 4.305, 3.564], [4.197, 5.141, 0.59], [0.678, 2.566, 6.428], [6.311, 1.945, 1.001], [1.242, 3.004, 1.126], [4.1, 0.304, 2.216], [9.623, 1.834, 8.858], [0.631, 8.22, 6.291], [9.371, 5.024, 2.156], [4.863, 0.579, 9.596], [7.043, 3.368, 3.101]], "O": [[4.156, 6.922, 3.381], [6.665, 7.86, 3.453], [4.782, 9.243, 4.518], [1.954, 5.261, 2.789], [2.152, 5.566, 9.515], [8.698, 9.055, 4.704], [8.916, 10.06, 7.062], [2.088, 2.734, 8.771], [2.991, 8.925, 7.681], [3.13, 2.931, 5.538], [5.526, 9.003, 7.198], [9.49, 3.772, 4.499], [5.699, 3.53, 6.027], [5.554, 6.888, 5.638], [8.594, 8.979, 2.091], [1.157, 0.334, 7.935], [2.165, 0.329, 5.669], [4.971, 1.669, 4.402], [0.663, 10.115, 1.389], [0.285, 5.361, 6.36], [1.37, 1.876, 3.82], [7.559, 0.29, 9.363], [8.983, 2.087, 2.386], [8.819, 6.888, 0.253], [6.889, 5.126, 1.044], [2.49, 6.122, 5.166], [6.22, 7.943, 9.238], [6.565, 5.318, 7.758], [0.157, 6.666, 4.116], [0.771, 7.216, 1.631], [8.885, 4.293, 9.789], [4.346, 6.577, 8.263], [8.138, 7.554, 6.855], [9.739, 9.241, 9.394], [3.571, 7.902, 10.232], [3.99, 2.717, 0.875]], "Si": [[0.96, 6.618, 5.551], [1.759, 9.504, 6.847], [4.613, 1.169, 0.96], [4.602, 3.155, 4.863], [1.876, 1.912, 5.374], [9.149, 8.674, 6.228], [3.633, 6.344, 9.712], [8.683, 3.778, 3.12], [8.539, 3.152, 8.687], [0.879, 1.929, 8.018], [6.745, 3.829, 7.202], [3.242, 5.631, 3.762], [7.693, 9.115, 3.439], [8.468, 5.377, 0.691], [9.859, 3.893, 6.087], [5.067, 0.281, 3.568], [5.258, 7.709, 4.287], [9.006, 0.222, 8.625], [0.485, 5.99, 2.674], [7.239, 1.786, 2.461], [6.403, 1.402, 9.541]], "Ta": [[9.835, 8.437, 0.833], [4.546, 8.943, 8.857], [0.663, 1.577, 2.125], [5.402, 4.102, 1.721], [2.529, 3.821, 0.02], [6.305, 7.189, 7.432]]}}, "structure_relaxed_by_dft": {"cubic_cell_side_angstrom": 10.253, "positions_angstrom": {"N": [[6.86, 2.73, 8.567], [8.523, 3.702, 7.034], [6.853, 0.362, 3.263], [4.379, 4.364, 3.565], [4.257, 5.07, 0.53], [0.723, 2.573, 6.425], [6.298, 1.989, 1.024], [1.186, 3.019, 1.118], [4.174, 0.104, 2.113], [9.654, 1.862, 8.862], [0.607, 8.234, 6.299], [9.354, 5.053, 2.17], [4.922, 0.586, 9.57], [7.038, 3.402, 3.115]], "O": [[4.151, 6.997, 3.349], [6.674, 7.89, 3.497], [4.803, 9.297, 4.54], [1.964, 5.334, 2.785], [2.174, 5.496, 9.587], [8.709, 9.11, 4.736], [8.887, 10.065, 7.112], [2.149, 2.685, 8.761], [2.938, 8.888, 7.738], [3.175, 2.912, 5.539], [5.425, 8.958, 7.205], [9.516, 3.798, 4.502], [5.761, 3.413, 5.952], [5.518, 6.905, 5.629], [8.585, 8.979, 2.132], [1.123, 0.323, 7.938], [2.205, 0.324, 5.71], [4.888, 1.732, 4.138], [0.599, 10.165, 1.392], [0.333, 5.369, 6.36], [1.394, 1.852, 3.823], [7.626, 0.328, 9.468], [8.986, 2.116, 2.418], [8.751, 6.9, 0.291], [6.861, 5.095, 1.055], [2.503, 6.2, 5.16], [6.186, 7.915, 9.231], [6.544, 5.271, 7.659], [0.139, 6.667, 4.128], [0.739, 7.241, 1.622], [8.87, 4.313, 9.799], [4.336, 6.529, 8.228], [8.075, 7.587, 6.845], [9.765, 9.218, 9.399], [3.598, 7.847, 10.215], [3.932, 2.63, 0.957]], "Si": [[0.965, 6.645, 5.553], [1.754, 9.487, 6.874], [4.643, 1.101, 0.944], [4.618, 3.16, 4.804], [1.92, 1.897, 5.374], [9.117, 8.688, 6.261], [3.656, 6.313, 9.683], [8.656, 3.833, 3.155], [8.561, 3.174, 8.683], [0.899, 1.921, 8.011], [6.778, 3.775, 7.147], [3.256, 5.704, 3.757], [7.689, 9.144, 3.484], [8.417, 5.371, 0.707], [9.906, 3.906, 6.088], [5.062, 0.254, 3.493], [5.246, 7.752, 4.296], [9.046, 0.233, 8.667], [0.483, 6.021, 2.682], [7.244, 1.823, 2.493], [6.438, 1.423, 9.552]], "Ta": [[9.774, 8.438, 0.85], [4.549, 8.947, 8.863], [0.618, 1.588, 2.147], [5.36, 4.05, 1.706], [2.531, 3.75, 0.033], [6.245, 7.144, 7.444]]}}, "run_times": ["a learned potential's quench at 7 K/ps in LAMMPS, 4 melts to a run, 4 runs (400 to 403 atoms): 3,954 to 4,031 s each on 4 vCPUs (Intel Xeon).", "a learned potential's quench of 6 small cells in LAMMPS (82 atoms): 208 s on 4 vCPUs (AMD EPYC).", "r²SCAN relaxation, 6 runs (77 to 82 atoms): 39 to 84 s each on 16 vCPUs (AMD EPYC).", "r²SCAN single point, 6 runs (77 to 82 atoms): 5 to 9 s each on 16 vCPUs (AMD EPYC, Intel Xeon).", "HSE06 single point, 6 runs (77 to 82 atoms): 11 to 20 s each on 16 vCPUs (AMD EPYC, Intel Xeon)."]}